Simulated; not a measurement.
{"material": "P6₃/mcm Zr₅Al₃C(10-11) on P3₁21 Se(10-10)", "family": "metals on semiconductors and insulators", "design": {"substrate": "Se", "film": "Zr5Al3C", "fit": 1}, "method": "One abrupt interface between two stoichiometric slabs in vacuum, at 0 K, with the film strained to the substrate. Indices are on the axes of each space group's standard setting. Each crystal was relaxed beforehand in r²SCAN+rVV10 in VASP. The learned potential PET-MAD ranked its faces and endings, and with D3 chose the arrangement, and but for magnetic metals and some other magnets set the film's thinning and inner displacements and each slab's far face, which DFT holds as they are. r²SCAN+rVV10 in our DFT code (PAW, 480 eV, dipole correction) relaxed up to 6 Å on each side of the interface, and the same atoms of each slab alone, for up to three pairs of endings. The values are those of the pair with the highest work of separation less the cost of its two cuts, which is the potential's less what the bare slabs gain in DFT. Band edges are those of the unstrained bulk crystals in HSE06, plus any spin–orbit shift from r²SCAN in VASP, lined up by the atoms' potentials in each slab's middle, and followed to the interface along any field there.", "check_against_measurements": {"summary": "The barriers were compared with published measurements on 249 pairs, whatever face was measured and with a pair's two barriers related by its measured gap, and were 0.45 eV off for electrons and 0.53 for holes (root mean square), with the largest misses on wide gaps. Their differences between two substrates under one metal beat predicting none, though for electrons only narrowly without the gaps of over 5 eV, but those between two metals on one substrate didn't: they were 0.44 eV off against 0.38, though 70% of those measured at 0.2 eV or more had the right sign. The works were compared with those of 62 pairs, mostly from liquid drops on ceramics or glass and then raised by 28% (the median by which the solid metals' calculated surface energies exceed their liquids' measured surface tensions), and were 0.76 J/m² too high on average, most of all on nitrides, SiC and diamond, and their differences were worse than predicting none (1.04 against 0.54 J/m²). The dipole is unchecked. Where two metals' barriers were calculated to differ by 0.65 eV or more, the measured difference was typically a third of that, so a ranking of metals is the calculation's, and may not hold in real contacts. The 25 electron barriers that were calculated at 0.6 eV or less, with 1.5 eV or more for holes, were 0.5 eV too low on average. About a fifth of the library was added after this comparison: most of its magnets, ordered alloys and semimetals, every crystal of over 24 atoms, and those with Pr, Nd or a noble gas. Eleven electron barriers with those metals, seven of them Cr's, were then 0.77 eV off, or 0.43 without Cr on BN, which was 2.2 eV too low. Three more were stopped unfinished.", "properties": {"electron barrier": {"bar": "missed, with an error in a change of substrate of 0.63 eV, against a bar of 0.40 and 1.31 for predicting no change", "least_change_taken_as_resolved": "0.65 eV"}, "hole barrier": {"bar": "missed, with an error in a change of substrate of 0.80 eV, against a bar of 0.40 and 1.71 for predicting no change", "least_change_taken_as_resolved": "0.8 eV"}}, "failed": {"a barrier's change between two metals on one substrate": "an error of 0.44 eV, against a bar of 0.40 and 0.38 for predicting no change", "work of separation": "an error in a change of 1.04 J/m², against a bar of 0.45 and 0.54 for predicting no change"}}, "known_limit": "Against measurements of liquid metals on crystals with a gap, this method's works of separation did worse than predicting no change. They are those of ideal, clean faces, and can be many times the measured ones, above all on diamond, SiC and nitrides.", "warnings": ["Nothing tests how far the two crystals would react in time, or whether this interface could be grown. Other faces, endings or oxygen contents can give very different values."], "caution": "Some of these results are doubtful; see the notes after them.", "substrate": {"formula": "Se", "space_group": "P3_121", "lattice_lengths_A": [4.312, 4.312, 5.031], "face": "(10-10)", "cells_in_the_ending": 1, "outer_planes_before_relaxing": "Se, Se at 0.9 Å, Se at 1.7 Å", "hse06_gap_eV": 1.57, "r2scan_rvv10_gap_without_spin_orbit_coupling_eV": 1.09, "spin_orbit_coupling_included": true, "bare_ionisation_energy_eV": 5.42, "bare_electron_affinity_eV": 3.84}, "film": {"formula": "Zr5Al3C", "space_group": "P6_3/mcm", "lattice_lengths_A": [8.297, 8.297, 5.617], "face": "(10-11)", "cells_in_the_ending": 1, "outer_planes_before_relaxing": "ZrAl, ZrAl at 0.4 Å, ZrAl at 0.8 Å, Zr₂C at 1.5 Å", "on_the_relaxed_bare_face": "each element's outermost atom lies at a depth of 0.0 Å for Zr, 0.1 Å for Al and 1.4 Å for C", "note": "The lattice lengths are the unstrained crystal's, and the bare levels the strained film's.", "bare_work_function_eV": 3.83}, "fit": "2 cells of Zr₅Al₃C(10-11) on 7 of Se(10-10), with [2-1-1-3] along [2-423], in 151.9 Å² and 234 atoms; the film is strained by +2.7% and −2.3% in the plane and +0.0% along its normal", "values": {"electron_barrier_eV": 1.2, "hole_barrier_eV": 0.38, "work_of_separation_J_per_m2": 3.54, "shortest_distance_across_A": 2.08, "interface_dipole_eV": -1.22}, "standard_errors": {"electron_barrier_eV": 0.15, "hole_barrier_eV": 0.15, "interface_dipole_eV": 0.07, "shortest_distance_across_A": 0.08}, "definitions": {"electron_barrier_eV": "The substrate's conduction edge less the Fermi level.", "hole_barrier_eV": "The Fermi level less the substrate's valence edge.", "work_of_separation_J_per_m2": "The energy to part the interface into two relaxed slabs, with the film still strained.", "shortest_distance_across_A": "The shortest distance between an atom of the substrate and one of the film.", "interface_dipole_eV": "How far joining raises the film's levels against the substrate's, from where a common vacuum level puts them.", "standard_errors": "Rough allowances for tied endings, a field in a slab, charge in r²SCAN's bands or a semimetal's gap on the k-mesh. They aren't statistical, and leave out the method's own error."}, "search": ["the learned potential PET-MAD, with D3's dispersion, relaxed 48 placings of 3 pairs of endings, and has a work of separation of 3.70 J/m² for this one", "Se ends, before relaxing and in one cell of its face, in Se, Se at 0.9 Å, Se at 1.7 Å", "Zr₅Al₃C ends, before relaxing and in one cell of its face, in ZrAl, ZrAl at 0.4 Å, ZrAl at 0.8 Å, Zr₂C at 1.5 Å"], "other_endings": ["in the same DFT with Zr₅Al₃C ending in Zr₂C, ZrAl at 0.8 Å, ZrAl at 1.2 Å, ZrAl at 1.6 Å, which ranks 0.01 J/m² behind: electron barrier 0.89 eV, hole barrier 0.68 eV, dipole −1.35 eV and work of separation 3.55 J/m², with a bare work function of 3.39 eV for Zr₅Al₃C and C–Se nearest across (its joined cell's furthest atom, of Se, moved 3.00 Å; less sure, for a rearranged joined cell and the start of a reaction or of mixing)", "another pair of endings ties with the first, in this ranking or in the potential's alone, so its values could have come first"], "bonding": "shortest distance across 2.08 Å (C–Se, the film's atom first); contacts within 1.17 times their covalent radii and 0.7 Å of both atoms' shortest: C–Se 0.7 per nm² at 2.08 Å, Al–Se 10.5 per nm² at 2.36–2.75 Å, Zr–Se 21.7 per nm² at 2.55–2.97 Å", "structure": {"cell_A": [[-8.624, 5.031, 0.0], [-4.312, -15.094, 0.0], [0.0, 0.0, 48.0]], "symbols": "Se Se Se Se Se Se Se Se Se Se Se Se Se Se Se Se Se Se Se Se Se Se Se Se Se Se Se Se Se Se Se Se Se Se Se Se Se Se Se Se Se Se Se Se Se Se Se Se Se Se Se Se Se Se Se Se Se Se Se Se Se Se Se Se Se Se Se Se Se Se Se Se Se Se Se Se Se Se Se Se Se Se Se Se Se Se Se Se Se Se Se Se Se Se Se Se Se Se Se Se Se Se Se Se Se Se Se Se Se Se Se Se Se Se Se Se Se Se Se Se Se Se Se Se Se Se Zr C Zr Al Zr Zr Al Zr Al Zr C Zr Al Zr Zr Al Zr Al Zr C Zr Al Zr Zr Al Zr Al Zr C Zr Al Zr Zr Al Zr Al Zr C Zr Al Zr Zr Al Zr Al Zr C Zr Al Zr Zr Al Zr Al Zr C Zr Al Zr Zr Al Zr Al Zr C Zr Al Zr Zr Al Zr Al Zr C Zr Al Zr Zr Al Zr Al Zr C Zr Al Zr Zr Al Zr Al Zr C Zr Al Zr Zr Al Zr Al Zr C Zr Al Zr Zr Al Zr Al", "substrate_atoms": 126, "positions_from_the_learned_potential_A": [[-6.02, -10.17, 6.82], [-7.44, -8.46, 7.6], [-6.0, -6.8, 8.51], [-8.17, -10.08, 10.7], [-5.29, -8.39, 11.54], [-8.13, -6.71, 12.39], [-5.98, -10.06, 14.43], [-7.45, -8.39, 15.28], [-5.98, -6.71, 16.13], [-8.13, -10.06, 18.16], [-5.29, -8.39, 19.01], [-8.13, -6.71, 19.86], [-5.98, -10.06, 21.9], [-7.43, -8.39, 22.8], [-5.99, -6.68, 23.56], [-7.63, -10.36, 27.1], [-6.38, -7.47, 26.6], [-8.7, -7.09, 28.9], [-6.02, -5.14, 6.82], [-7.44, -3.43, 7.6], [-6.0, -1.77, 8.51], [-8.17, -5.04, 10.7], [-5.29, -3.35, 11.54], [-8.13, -1.68, 12.39], [-5.98, -5.03, 14.43], [-7.45, -3.35, 15.28], [-5.98, -1.68, 16.13], [-8.13, -5.03, 18.16], [-5.29, -3.35, 19.01], [-8.13, -1.68, 19.86], [-5.98, -5.03, 21.9], [-7.41, -3.33, 22.71], [-5.95, -1.68, 23.59], [-8.65, -5.16, 25.5], [-6.75, -4.32, 28.02], [-9.02, -1.69, 28.58], [-6.02, -0.11, 6.82], [-7.44, 1.6, 7.6], [-6.0, 3.26, 8.51], [-8.17, -0.01, 10.7], [-5.29, 1.68, 11.54], [-8.13, 3.35, 12.39], [-5.98, -0.0, 14.43], [-7.45, 1.68, 15.28], [-5.98, 3.35, 16.13], [-8.13, -0.0, 18.16], [-5.29, 1.68, 19.01], [-8.13, 3.35, 19.86], [-5.98, -0.0, 21.9], [-7.45, 1.68, 22.69], [-5.99, 3.36, 23.52], [-8.13, -0.44, 25.61], [-5.57, 1.64, 27.76], [-8.29, 2.87, 26.39], [-10.33, -5.14, 6.82], [-3.13, -8.46, 7.6], [-10.32, -1.77, 8.51], [-3.86, -10.08, 10.7], [-9.61, -3.35, 11.54], [-3.82, -6.71, 12.39], [-10.29, -5.03, 14.43], [-3.14, -8.39, 15.28], [-10.29, -1.68, 16.13], [-3.82, -10.06, 18.16], [-9.61, -3.35, 19.01], [-3.82, -6.71, 19.86], [-10.29, -5.03, 21.9], [-3.17, -8.4, 22.64], [-10.4, -1.69, 23.55], [-4.26, -8.47, 26.15], [-10.17, -4.09, 26.92], [-3.4, -5.88, 28.06], [-1.71, -5.14, 6.82], [-3.13, -3.43, 7.6], [-1.69, -1.77, 8.51], [-3.86, -5.04, 10.7], [-0.98, -3.35, 11.54], [-3.82, -1.68, 12.39], [-1.66, -5.03, 14.43], [-3.14, -3.35, 15.28], [-1.66, -1.68, 16.13], [-3.82, -5.03, 18.16], [-0.98, -3.35, 19.01], [-3.82, -1.68, 19.86], [-1.66, -5.03, 21.9], [-3.14, -3.37, 22.77], [-1.7, -1.68, 23.55], [-5.01, -2.11, 27.06], [-1.17, -3.97, 26.31], [-2.23, -2.07, 29.07], [-1.71, -0.11, 6.82], [-3.13, 1.6, 7.6], [-6.0, -11.83, 8.51], [-3.86, -0.01, 10.7], [-5.29, -13.42, 11.54], [-8.13, -11.74, 12.39], [-1.66, -0.0, 14.43], [-3.14, 1.68, 15.28], [-5.98, -11.74, 16.13], [-3.82, -0.0, 18.16], [-5.29, -13.42, 19.01], [-8.13, -11.74, 19.86], [-1.66, -0.0, 21.9], [-3.08, 1.67, 22.85], [-6.02, -11.69, 23.64], [-3.46, -0.46, 26.59], [-4.82, -14.53, 28.02], [-7.29, -12.23, 28.68], [-10.33, -10.17, 6.82], [-11.75, -8.46, 7.6], [-10.32, -6.8, 8.51], [-12.48, -10.08, 10.7], [-9.61, -8.39, 11.54], [-3.82, -11.74, 12.39], [-10.29, -10.06, 14.43], [-11.76, -8.39, 15.28], [-10.29, -6.71, 16.13], [-12.44, -10.06, 18.16], [-9.61, -8.39, 19.01], [-3.82, -11.74, 19.86], [-10.29, -10.06, 21.9], [-11.73, -8.37, 22.91], [-9.99, -6.32, 23.95], [-12.39, -9.17, 24.99], [-10.43, -9.42, 26.36], [-3.82, -11.5, 27.37], [-6.98, 0.82, 41.17], [-6.3, -1.15, 41.18], [-5.9, -3.3, 41.07], [-9.69, 0.18, 40.46], [-1.31, -1.86, 40.61], [-4.43, -0.87, 40.0], [-8.54, -4.13, 40.23], [-2.37, -7.36, 39.92], [-4.97, -6.23, 40.02], [-7.5, -1.57, 39.18], [-5.46, -2.7, 39.03], [-3.46, -3.92, 38.95], [-5.99, 0.82, 38.33], [-8.6, 1.88, 38.49], [-6.43, -4.58, 38.04], [-2.28, -1.43, 37.98], [-9.76, -3.65, 37.65], [-9.96, -0.7, 37.76], [-4.96, -1.9, 36.94], [-4.46, -4.22, 36.9], [-3.93, -6.52, 36.85], [-7.59, -2.66, 36.18], [-7.76, 0.32, 36.15], [-2.47, -3.87, 35.8], [-8.76, 3.1, 35.88], [-2.41, -0.17, 35.4], [-5.06, 0.86, 35.42], [-5.43, -4.5, 34.82], [-3.43, -5.68, 34.7], [-10.06, -1.83, 34.58], [-3.9, -2.17, 34.0], [-6.58, -1.08, 33.96], [-4.39, -7.51, 33.58], [-8.88, 0.66, 33.47], [-1.09, -1.48, 33.26], [-7.92, -3.62, 33.34], [-2.9, -4.88, 32.58], [-2.4, -7.23, 32.51], [-4.08, 0.59, 32.51], [-5.42, -5.6, 31.56], [-5.77, -2.7, 31.86], [-9.05, -1.85, 31.41], [-6.73, 0.13, 31.27], [-8.97, 2.02, 30.89], [-3.1, -2.1, 31.43], [-3.28, -7.52, 30.42], [-9.95, -3.83, 30.42], [-7.93, -4.77, 30.39], [-1.81, -5.05, 29.81], [-4.4, -3.76, 29.32], [-4.45, -0.35, 29.18], [-6.81, -2.06, 29.4], [-7.88, 0.65, 28.18], [-5.73, -6.5, 28.73], [-4.82, -9.24, 41.17], [-4.15, -11.22, 41.18], [-12.37, -8.33, 41.07], [-7.53, -9.88, 40.46], [-7.78, -6.89, 40.61], [-10.9, -5.9, 40.0], [-2.08, 0.9, 40.23], [-8.83, -12.39, 39.92], [-7.13, 3.84, 40.02], [-5.35, -11.64, 39.18], [-11.93, -7.73, 39.03], [-9.93, -8.95, 38.95], [-3.83, -9.24, 38.33], [-6.44, -8.19, 38.49], [-4.27, -14.65, 38.04], [-8.75, -6.46, 37.98], [-3.29, 1.38, 37.65], [-7.8, -10.76, 37.76], [-11.43, -6.93, 36.94], [-10.93, -9.25, 36.9], [-6.09, 3.54, 36.85], [-5.43, -12.72, 36.18], [-5.6, -9.74, 36.15], [-8.93, -8.9, 35.8], [-6.6, -6.96, 35.88], [-8.87, -5.2, 35.4], [-2.91, -9.21, 35.42], [-11.9, -9.53, 34.82], [-9.9, -10.71, 34.7], [-7.9, -11.89, 34.58], [-10.38, -7.21, 33.97], [-4.45, -11.12, 33.95], [-6.54, 2.57, 33.54], [-6.76, -9.39, 33.5], [-7.58, -6.53, 33.25], [-5.76, -13.65, 33.33], [-9.37, -9.9, 32.56], [-8.86, -12.2, 32.47], [-10.53, -4.51, 32.53], [-11.87, -10.66, 31.47], [-12.19, -7.8, 31.81], [-6.89, -11.81, 31.41], [-4.52, -10.01, 31.2], [-6.72, -8.08, 30.9], [-9.53, -7.19, 31.32], [-5.41, 2.6, 30.32], [-3.46, 1.2, 30.41], [-1.49, 0.23, 30.43], [-8.34, -9.91, 29.52], [-11.01, -8.82, 29.03], [-10.85, -5.44, 29.29], [-4.77, -12.28, 29.42], [-5.46, -9.51, 28.22], [-7.82, 3.56, 28.74]], "relaxed_positions_A": [[-6.02, -10.17, 6.82], [-7.44, -8.46, 7.6], [-6.0, -6.8, 8.51], [-8.17, -10.08, 10.7], [-5.29, -8.39, 11.54], [-8.13, -6.71, 12.39], [-5.98, -10.06, 14.43], [-7.45, -8.39, 15.28], [-5.98, -6.71, 16.13], [-8.13, -10.06, 18.16], [-5.29, -8.39, 19.01], [-8.13, -6.71, 19.86], [-5.98, -10.06, 21.9], [-7.45, -8.39, 22.78], [-5.97, -6.69, 23.55], [-7.68, -10.46, 27.09], [-6.3, -7.39, 26.62], [-8.7, -7.04, 28.9], [-6.02, -5.14, 6.82], [-7.44, -3.43, 7.6], [-6.0, -1.77, 8.51], [-8.17, -5.04, 10.7], [-5.29, -3.35, 11.54], [-8.13, -1.68, 12.39], [-5.98, -5.03, 14.43], [-7.45, -3.35, 15.28], [-5.98, -1.68, 16.13], [-8.13, -5.03, 18.16], [-5.29, -3.35, 19.01], [-8.13, -1.68, 19.86], [-5.98, -5.03, 21.9], [-7.42, -3.33, 22.73], [-5.96, -1.68, 23.59], [-8.61, -5.23, 25.45], [-6.75, -4.29, 28.04], [-8.97, -1.76, 28.56], [-6.02, -0.11, 6.82], [-7.44, 1.6, 7.6], [-6.0, 3.26, 8.51], [-8.17, -0.01, 10.7], [-5.29, 1.68, 11.54], [-8.13, 3.35, 12.39], [-5.98, 0.0, 14.43], [-7.45, 1.68, 15.28], [-5.98, 3.35, 16.13], [-8.13, 0.0, 18.16], [-5.29, 1.68, 19.01], [-8.13, 3.35, 19.86], [-5.98, 0.0, 21.9], [-7.48, 1.67, 22.67], [-6.03, 3.36, 23.51], [-8.2, -0.42, 25.56], [-5.54, 1.72, 27.79], [-8.25, 2.84, 26.39], [-10.33, -5.14, 6.82], [-3.13, -8.46, 7.6], [-10.32, -1.77, 8.51], [-3.86, -10.08, 10.7], [-9.61, -3.35, 11.54], [-3.82, -6.71, 12.39], [-10.29, -5.03, 14.43], [-3.14, -8.39, 15.28], [-10.29, -1.68, 16.13], [-3.82, -10.06, 18.16], [-9.61, -3.35, 19.01], [-3.82, -6.71, 19.86], [-10.29, -5.03, 21.9], [-3.2, -8.42, 22.62], [-10.42, -1.71, 23.54], [-4.12, -8.45, 26.18], [-10.18, -4.18, 26.84], [-3.39, -5.83, 28.0], [-1.71, -5.14, 6.82], [-3.13, -3.43, 7.6], [-1.69, -1.77, 8.51], [-3.86, -5.04, 10.7], [-0.98, -3.35, 11.54], [-3.82, -1.68, 12.39], [-1.66, -5.03, 14.43], [-3.14, -3.35, 15.28], [-1.66, -1.68, 16.13], [-3.82, -5.03, 18.16], [-0.98, -3.35, 19.01], [-3.82, -1.68, 19.86], [-1.66, -5.03, 21.9], [-3.15, -3.36, 22.76], [-1.69, -1.66, 23.57], [-5.06, -2.07, 27.05], [-1.22, -3.97, 26.35], [-2.23, -2.06, 29.04], [-1.71, -0.11, 6.82], [-3.13, 1.6, 7.6], [-6.0, -11.83, 8.51], [-3.86, -0.01, 10.7], [-5.29, -13.42, 11.54], [-8.13, -11.74, 12.39], [-1.66, 0.0, 14.43], [-3.14, 1.68, 15.28], [-5.98, -11.74, 16.13], [-3.82, 0.0, 18.16], [-5.29, -13.42, 19.01], [-8.13, -11.74, 19.86], [-1.66, 0.0, 21.9], [-3.11, 1.68, 22.8], [-6.02, -11.68, 23.62], [-3.53, -0.39, 26.55], [-4.78, -14.53, 28.02], [-7.26, -12.49, 28.97], [-10.33, -10.17, 6.82], [-11.75, -8.46, 7.6], [-10.32, -6.8, 8.51], [-12.48, -10.08, 10.7], [-9.61, -8.39, 11.54], [-3.82, -11.74, 12.39], [-10.29, -10.06, 14.43], [-11.76, -8.39, 15.28], [-10.29, -6.71, 16.13], [-12.44, -10.06, 18.16], [-9.61, -8.39, 19.01], [-3.82, -11.74, 19.86], [-10.29, -10.06, 21.9], [-11.79, -8.38, 22.9], [-10.02, -6.37, 23.91], [-12.41, -9.18, 24.96], [-10.38, -9.35, 26.34], [-3.89, -11.5, 27.39], [-6.98, 0.84, 41.22], [-6.3, -1.13, 41.23], [-5.9, -3.28, 41.12], [-9.69, 0.2, 40.51], [-1.31, -1.84, 40.66], [-4.43, -0.85, 40.05], [-8.54, -4.11, 40.28], [-2.36, -7.34, 39.96], [-4.97, -6.21, 40.07], [-7.5, -1.55, 39.23], [-5.46, -2.68, 39.08], [-3.46, -3.9, 38.99], [-5.98, 0.84, 38.38], [-8.6, 1.89, 38.54], [-6.42, -4.57, 38.09], [-2.28, -1.41, 38.03], [-9.76, -3.63, 37.7], [-9.96, -0.68, 37.81], [-4.96, -1.88, 36.99], [-4.46, -4.2, 36.95], [-3.93, -6.5, 36.89], [-7.58, -2.64, 36.22], [-7.75, 0.34, 36.19], [-2.46, -3.85, 35.85], [-8.75, 3.12, 35.93], [-2.4, -0.15, 35.45], [-5.06, 0.88, 35.47], [-5.43, -4.48, 34.87], [-3.43, -5.66, 34.75], [-10.06, -1.81, 34.63], [-3.89, -2.15, 34.03], [-6.57, -1.09, 34.01], [-4.4, -7.49, 33.63], [-8.87, 0.66, 33.5], [-1.07, -1.49, 33.29], [-7.91, -3.62, 33.34], [-2.9, -4.85, 32.6], [-2.41, -7.18, 32.53], [-4.08, 0.62, 32.54], [-5.45, -5.6, 31.59], [-5.74, -2.68, 31.84], [-9.05, -1.8, 31.44], [-6.76, 0.13, 31.32], [-9.01, 1.98, 30.9], [-3.08, -2.06, 31.43], [-3.3, -7.47, 30.46], [-10.03, -3.8, 30.45], [-7.98, -4.74, 30.42], [-1.7, -5.04, 29.61], [-4.4, -3.77, 29.38], [-4.45, -0.38, 29.19], [-6.79, -2.04, 29.42], [-7.81, 0.61, 28.11], [-5.7, -6.48, 28.76], [-4.82, -9.22, 41.22], [-4.14, -11.2, 41.23], [-12.37, -8.31, 41.12], [-7.53, -9.86, 40.51], [-7.78, -6.87, 40.66], [-10.9, -5.88, 40.05], [-2.07, 0.92, 40.28], [-8.83, -12.37, 39.96], [-7.13, 3.86, 40.07], [-5.34, -11.62, 39.23], [-11.93, -7.71, 39.08], [-9.93, -8.93, 38.99], [-3.83, -9.22, 38.38], [-6.44, -8.17, 38.54], [-4.27, -14.63, 38.09], [-8.75, -6.44, 38.03], [-3.29, 1.4, 37.7], [-7.8, -10.74, 37.81], [-11.42, -6.91, 36.99], [-10.92, -9.23, 36.95], [-6.08, 3.56, 36.89], [-5.43, -12.7, 36.22], [-5.6, -9.72, 36.19], [-8.93, -8.88, 35.85], [-6.6, -6.94, 35.93], [-8.87, -5.18, 35.45], [-2.91, -9.19, 35.47], [-11.89, -9.51, 34.87], [-9.9, -10.69, 34.75], [-7.9, -11.87, 34.63], [-10.36, -7.2, 34.01], [-4.43, -11.12, 34.01], [-6.55, 2.59, 33.61], [-6.74, -9.4, 33.52], [-7.59, -6.57, 33.27], [-5.74, -13.64, 33.37], [-9.38, -9.84, 32.62], [-8.87, -12.16, 32.47], [-10.52, -4.47, 32.59], [-11.88, -10.67, 31.5], [-12.15, -7.84, 31.83], [-6.87, -11.74, 31.52], [-4.53, -9.99, 31.28], [-6.75, -8.1, 30.88], [-9.52, -7.16, 31.3], [-5.46, 2.59, 30.39], [-3.43, 1.22, 30.44], [-1.46, 0.24, 30.46], [-8.29, -10.01, 29.42], [-10.99, -8.82, 29.03], [-10.89, -5.42, 29.31], [-4.72, -12.2, 29.5], [-5.52, -9.5, 28.12], [-7.82, 3.53, 28.74]], "largest_force_eV_per_A": 0.071}, "notes_on_the_results": {"warnings": ["The joined cell has rearranged, moving an atom of Se in Se by 3.5 Å, and another search could end elsewhere.", "The crystals have begun to react or mix, and the values include that. These atoms have lost at least half of their shortest bonds to their own crystal, and are bonded to the other: 9 Se of Se (from Se to Al) and 3 Se of Se (from Se to Zr)."]}, "run_times": ["structure search with the learned potential PET-MAD and D3 (234 atoms): 570 s on 16 vCPUs (Intel Xeon).", "r²SCAN+rVV10 potentials and edges of a bulk crystal in our DFT code (3 atoms): 14 s on 16 vCPUs (Intel Xeon).", "HSE06 band edges of a bulk crystal in our DFT code (3 atoms): 12 s on 16 vCPUs (AMD EPYC).", "r²SCAN+rVV10 relaxation of a slab in our DFT code, 5 runs (108 to 234 atoms): 75 to 1,352 s each on 16 vCPUs (AMD EPYC, Intel Xeon).", "r²SCAN+rVV10 single point of a slab in our DFT code, 2 runs (234 atoms): 408 to 468 s each on 60 vCPUs (Intel Xeon).", "r²SCAN+rVV10 single point of a slab in our DFT code, 3 runs (108 to 126 atoms): 47 to 160 s each on 16 vCPUs (AMD EPYC)."]}